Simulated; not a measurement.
{"material": "P2₁/c Bi₂O₃(10-1) on Fd-3m Si(100)", "family": "junctions of semiconductors and insulators", "design": {"substrate": "Si", "film": "Bi2O3", "fit": 1}, "method": "One abrupt interface between two stoichiometric slabs in vacuum, at 0 K, with the film strained to the substrate. Indices are on the axes of each space group's standard setting. Each crystal was relaxed beforehand in r²SCAN+rVV10 in VASP. The learned potential PET-MAD ranked its faces and endings, and with D3 chose the arrangement, and but for magnetic metals and some other magnets set the film's thinning and inner displacements and each slab's far face, which DFT holds as they are. r²SCAN+rVV10 in our DFT code (PAW, 480 eV, dipole correction) relaxed up to 6 Å on each side of the interface, and the same atoms of each slab alone, for up to three pairs of endings. The values are those of the pair with the highest work of separation less the cost of its two cuts, which is the potential's less what the bare slabs gain in DFT. Band edges are those of the unstrained bulk crystals in HSE06, plus any spin–orbit shift, lined up by the atoms' potentials in each slab's middle, and followed to the interface along any field there. The spin–orbit shifts of Bi₂O₃ are HSE06's own, on that build. They're how far the whole zone's edges move, against the mean potential, when the coupling is turned on.", "check_against_measurements": {"summary": "The valence offsets were compared with published measurements on 103 pairs, whatever face was measured, and the conduction offsets on 40, many of them derived from measured gaps. They were 0.91 and 0.93 eV off (root mean square). Half of the valence offsets were within 0.38 eV, but 19 missed by over 1 eV, and the worst by 3.9 eV. Sorted afterwards, those with a face that is said to be made neutral by a partly filled plane, or with a warning of a field, did no better than predicting no change, and those with a gap of over 6 eV were about 1.2 eV off. The work and the dipole are unchecked. About a fifth of the library was added after this comparison: most of its magnets, ordered alloys and semimetals, every crystal of over 24 atoms, and those with Pr, Nd or a noble gas.", "properties": {"valence offset": {"bar": "missed, with a mean error in a change of 0.92 eV, against a bar of 0.35 and 1.76 for predicting no change", "least_change_taken_as_resolved": "0.95 eV"}, "conduction offset": {"bar": "missed, with a mean error in a change of 0.70 eV, against a bar of 0.35 and 1.42 for predicting no change", "least_change_taken_as_resolved": "0.95 eV"}}}, "known_limit": "Our DFT code often warns that a k-mesh, which is shifted off Γ, lacks the crystal's symmetry. For 107 bulk crystals with that warning, the HSE06 gaps were within 0.1 eV of VASP's. Its effect on the slabs is untested.", "warnings": ["Nothing tests how far the two crystals would react in time, or whether this interface could be grown. Other faces, endings or oxygen contents can give very different values."], "caution": "Some of these results are doubtful; see the notes after them.", "substrate": {"formula": "Si", "space_group": "Fd-3m", "lattice_lengths_A": [5.431, 5.431, 5.431], "face": "(100)", "cells_in_the_ending": 1, "outer_planes_before_relaxing": "Si, Si at 1.4 Å, Si at 2.7 Å", "hse06_gap_eV": 1.12, "r2scan_rvv10_gap_without_spin_orbit_coupling_eV": 0.72, "spin_orbit_coupling_included": false, "bare_ionisation_energy_eV": 5.37, "bare_electron_affinity_eV": 4.25}, "film": {"formula": "Bi2O3", "space_group": "P2_1/c", "lattice_lengths_A": [5.869, 8.058, 7.445], "face": "(10-1)", "cells_in_the_ending": 1, "outer_planes_before_relaxing": "BiO, BiO at 0.7 Å, O at 1.0 Å, O₂ at 1.9 Å (the cut goes through a plane of Bi₂O₂, and leaves it partly filled, with BiO)", "on_the_relaxed_bare_face": "each element's outermost atom lies at a depth of 0.0 Å for O and 0.1 Å for Bi", "note": "The lattice lengths are the unstrained crystal's, and the bare levels the strained film's.", "hse06_gap_eV": 2.94, "r2scan_rvv10_gap_without_spin_orbit_coupling_eV": 2.6, "spin_orbit_coupling_included": true, "bare_ionisation_energy_eV": 5.39, "bare_electron_affinity_eV": 2.45}, "fit": "1 cell of Bi₂O₃(10-1) on 4 of Si(100), with [010] along [011], in 59.0 Å² and 146 atoms; the film is strained by +2.5% and −4.7% in the plane and +1.4% along its normal", "values": {"valence_offset_eV": -1.55, "conduction_offset_eV": 0.27, "work_of_separation_J_per_m2": 1.4, "shortest_distance_across_A": 1.64, "interface_dipole_eV": -1.53, "alignment": "straddling (type I), with the lower conduction edge in Si and the higher valence edge in Si"}, "standard_errors": {}, "definitions": {"valence_offset_eV": "The film's valence edge less the substrate's.", "conduction_offset_eV": "The film's conduction edge less the substrate's.", "work_of_separation_J_per_m2": "The energy to part the interface into two relaxed slabs, with the film still strained.", "shortest_distance_across_A": "The shortest distance between an atom of the substrate and one of the film.", "interface_dipole_eV": "How far joining raises the film's levels against the substrate's, from where a common vacuum level puts them."}, "search": ["the learned potential PET-MAD, with D3's dispersion, relaxed 32 placings, and has a work of separation of 1.48 J/m² for this one", "Si ends, before relaxing and in one cell of its face, in Si, Si at 1.4 Å, Si at 2.7 Å", "Bi₂O₃ ends, before relaxing and in one cell of its face, in BiO, BiO at 0.7 Å, O at 1.0 Å, O₂ at 1.9 Å (the cut goes through a plane of Bi₂O₂, and leaves it partly filled, with BiO)", "the far face of Si, away from the interface, is capped with hydrogen, which the count of atoms includes"], "other_endings": [], "bonding": "shortest distance across 1.64 Å (O–Si, the film's atom first); contacts within 1.17 times their covalent radii and 0.7 Å of both atoms' shortest: O–Si 3.4 per nm² at 1.64–1.65 Å, Bi–Si 3.4 per nm² at 2.90–3.00 Å", "structure": {"cell_A": [[7.681, 0.0, 0.0], [0.0, 7.681, 0.0], [0.0, 0.0, 57.6]], "symbols": "Si Si Si Si Si Si Si Si Si Si Si Si Si Si Si Si Si H H Si Si Si Si Si Si Si Si Si Si Si Si Si Si Si Si Si H H Si Si Si Si Si Si Si Si Si Si Si Si Si Si Si Si Si H H Si Si Si Si Si Si Si Si Si Si Si Si Si Si Si Si Si H H Bi O Bi O O O O Bi Bi O O Bi Bi O O O O Bi Bi O O Bi Bi O O O O Bi Bi O O Bi Bi O O O O Bi Bi O O Bi Bi O O O O Bi Bi O O Bi Bi O O O O Bi Bi O O Bi Bi O O O O Bi O Bi", "substrate_atoms": 76, "positions_from_the_learned_potential_A": [[1.92, 2.22, 8.35], [7.68, 1.9, 9.64], [0.0, 7.66, 11.0], [1.92, 0.0, 12.36], [1.92, 1.92, 13.71], [0.0, 1.92, 15.07], [0.0, 0.0, 16.43], [1.92, 0.0, 17.78], [1.92, 1.92, 19.14], [0.0, 1.92, 20.5], [0.0, 0.0, 21.86], [1.92, 0.0, 23.21], [1.92, 1.92, 24.57], [7.68, 1.93, 25.99], [7.67, 7.68, 27.37], [2.05, 0.05, 28.56], [2.37, 1.86, 30.02], [1.91, 3.69, 8.13], [1.92, 1.66, 6.98], [1.92, 6.06, 8.35], [7.68, 5.74, 9.64], [0.0, 3.82, 11.0], [1.92, 3.84, 12.36], [1.92, 5.76, 13.71], [0.0, 5.76, 15.07], [0.0, 3.84, 16.43], [1.92, 3.84, 17.78], [1.92, 5.76, 19.14], [0.0, 5.76, 20.5], [0.0, 3.84, 21.86], [1.92, 3.84, 23.21], [1.92, 5.76, 24.57], [7.67, 5.74, 25.99], [7.66, 3.83, 27.43], [2.01, 3.84, 28.71], [2.63, 5.86, 29.86], [1.91, 7.53, 8.13], [1.92, 5.5, 6.98], [5.76, 2.22, 8.35], [3.84, 1.9, 9.64], [3.84, 7.66, 11.0], [5.76, 0.0, 12.36], [5.76, 1.92, 13.71], [3.84, 1.92, 15.07], [3.84, 0.0, 16.43], [5.76, 0.0, 17.78], [5.76, 1.92, 19.14], [3.84, 1.92, 20.5], [3.84, 0.0, 21.86], [5.76, 0.0, 23.21], [5.76, 1.92, 24.57], [3.84, 1.94, 25.86], [3.86, 0.01, 27.13], [5.64, 7.67, 28.63], [5.1, 1.84, 30.04], [5.75, 3.69, 8.13], [5.76, 1.66, 6.98], [5.76, 6.06, 8.35], [3.84, 5.74, 9.64], [3.84, 3.82, 11.0], [5.76, 3.84, 12.36], [5.76, 5.76, 13.71], [3.84, 5.76, 15.07], [3.84, 3.84, 16.43], [5.76, 3.84, 17.78], [5.76, 5.76, 19.14], [3.84, 5.76, 20.5], [3.84, 3.84, 21.86], [5.76, 3.84, 23.21], [5.76, 5.76, 24.57], [3.84, 5.74, 25.87], [3.84, 3.84, 27.23], [5.63, 3.8, 28.74], [5.08, 5.78, 29.97], [5.75, 7.53, 8.13], [5.76, 5.5, 6.98], [0.9, 2.17, 50.49], [0.11, 0.05, 50.62], [1.74, 6.62, 49.96], [1.09, 4.44, 49.73], [2.53, 1.19, 49.58], [5.9, 5.5, 48.63], [7.58, 2.16, 48.69], [6.43, 0.02, 48.48], [3.97, 4.82, 47.9], [0.72, 6.7, 48.11], [4.57, 2.55, 47.77], [0.03, 4.32, 47.88], [2.8, 1.48, 47.34], [3.81, 7.03, 47.1], [2.01, 3.69, 46.84], [6.55, 0.24, 46.28], [4.66, 4.64, 45.9], [5.74, 2.67, 45.69], [0.81, 7.4, 45.21], [4.03, 1.48, 45.21], [0.17, 5.19, 45.12], [4.66, 6.96, 45.13], [1.89, 4.02, 44.66], [0.85, 2.01, 44.39], [2.72, 6.35, 44.15], [5.81, 2.94, 43.47], [0.0, 7.29, 43.23], [6.63, 5.27, 42.96], [3.86, 2.33, 42.49], [0.69, 4.13, 42.51], [4.51, 0.14, 42.39], [0.04, 1.88, 42.42], [2.8, 6.61, 41.94], [3.87, 4.67, 41.67], [1.96, 1.32, 41.43], [6.56, 5.58, 40.74], [4.66, 2.23, 40.5], [5.72, 0.29, 40.23], [0.8, 5.0, 39.76], [4.01, 6.75, 39.78], [0.16, 2.76, 39.66], [4.66, 4.57, 39.68], [1.89, 1.61, 39.2], [0.85, 7.29, 38.94], [2.72, 3.95, 38.7], [5.81, 0.53, 38.02], [0.0, 4.88, 37.78], [6.63, 2.87, 37.51], [3.88, 7.67, 37.02], [0.65, 1.69, 36.91], [4.62, 5.35, 36.8], [0.01, 7.08, 36.98], [2.83, 4.17, 36.47], [3.91, 2.22, 36.26], [1.95, 6.6, 35.95], [6.49, 3.31, 35.37], [4.74, 7.55, 35.1], [5.63, 5.35, 34.77], [0.82, 2.44, 34.45], [3.88, 4.25, 34.3], [0.2, 0.42, 33.84], [4.58, 1.97, 34.18], [2.02, 6.8, 33.76], [0.39, 5.22, 33.51], [2.64, 1.38, 33.62], [5.82, 5.83, 31.45], [7.37, 2.73, 32.59], [7.46, 0.91, 31.49], [1.84, 6.06, 31.29], [0.05, 4.67, 31.56]], "relaxed_positions_A": [[1.92, 2.22, 8.35], [7.68, 1.9, 9.64], [0.0, 7.66, 11.0], [1.92, 0.0, 12.36], [1.92, 1.92, 13.71], [0.0, 1.92, 15.07], [0.0, 0.0, 16.43], [1.92, 0.0, 17.78], [1.92, 1.92, 19.14], [0.0, 1.92, 20.5], [0.0, 0.0, 21.86], [1.92, 0.0, 23.21], [1.92, 1.92, 24.57], [7.68, 1.93, 26.0], [7.67, 7.68, 27.4], [2.05, 0.01, 28.61], [2.4, 1.9, 29.98], [1.91, 3.69, 8.13], [1.92, 1.66, 6.98], [1.92, 6.06, 8.35], [7.68, 5.74, 9.64], [0.0, 3.82, 11.0], [1.92, 3.84, 12.36], [1.92, 5.76, 13.71], [0.0, 5.76, 15.07], [0.0, 3.84, 16.43], [1.92, 3.84, 17.78], [1.92, 5.76, 19.14], [0.0, 5.76, 20.5], [0.0, 3.84, 21.86], [1.92, 3.84, 23.21], [1.92, 5.76, 24.57], [7.68, 5.74, 26.01], [7.68, 3.83, 27.44], [2.03, 3.87, 28.72], [2.63, 5.84, 29.97], [1.91, 7.53, 8.13], [1.92, 5.5, 6.98], [5.76, 2.22, 8.35], [3.84, 1.9, 9.64], [3.84, 7.66, 11.0], [5.76, 0.0, 12.36], [5.76, 1.92, 13.71], [3.84, 1.92, 15.07], [3.84, 0.0, 16.43], [5.76, 0.0, 17.78], [5.76, 1.92, 19.14], [3.84, 1.92, 20.5], [3.84, 0.0, 21.86], [5.76, 0.0, 23.21], [5.76, 1.92, 24.57], [3.85, 1.94, 25.89], [3.86, -0.01, 27.15], [5.64, 7.65, 28.66], [5.17, 1.88, 29.97], [5.75, 3.69, 8.13], [5.76, 1.66, 6.98], [5.76, 6.06, 8.35], [3.84, 5.74, 9.64], [3.84, 3.82, 11.0], [5.76, 3.84, 12.36], [5.76, 5.76, 13.71], [3.84, 5.76, 15.07], [3.84, 3.84, 16.43], [5.76, 3.84, 17.78], [5.76, 5.76, 19.14], [3.84, 5.76, 20.5], [3.84, 3.84, 21.86], [5.76, 3.84, 23.21], [5.76, 5.76, 24.57], [3.84, 5.74, 25.87], [3.84, 3.85, 27.23], [5.64, 3.85, 28.73], [5.07, 5.78, 30.04], [5.75, 7.53, 8.13], [5.76, 5.5, 6.98], [0.83, 2.26, 50.66], [0.05, 0.14, 50.79], [1.67, 6.71, 50.13], [1.02, 4.53, 49.89], [2.46, 1.28, 49.75], [5.84, 5.59, 48.8], [7.51, 2.24, 48.85], [6.36, 0.11, 48.65], [3.91, 4.91, 48.07], [0.65, 6.79, 48.28], [4.5, 2.64, 47.93], [-0.04, 4.4, 48.04], [2.73, 1.57, 47.51], [3.74, 7.12, 47.26], [1.94, 3.78, 47.01], [6.48, 0.33, 46.45], [4.59, 4.72, 46.06], [5.68, 2.76, 45.86], [0.74, 7.49, 45.37], [3.96, 1.57, 45.38], [0.1, 5.28, 45.29], [4.6, 7.05, 45.3], [1.82, 4.11, 44.82], [0.78, 2.1, 44.56], [2.65, 6.44, 44.32], [5.74, 3.03, 43.63], [-0.06, 7.38, 43.4], [6.56, 5.36, 43.13], [3.79, 2.42, 42.65], [0.62, 4.22, 42.68], [4.45, 0.23, 42.55], [-0.03, 1.97, 42.58], [2.73, 6.69, 42.1], [3.8, 4.75, 41.84], [1.89, 1.41, 41.59], [6.5, 5.67, 40.91], [4.6, 2.32, 40.67], [5.66, 0.38, 40.39], [0.74, 5.09, 39.92], [3.94, 6.84, 39.95], [0.09, 2.85, 39.82], [4.59, 4.66, 39.84], [1.82, 1.7, 39.37], [0.78, 7.38, 39.11], [2.65, 4.04, 38.86], [5.74, 0.62, 38.18], [-0.06, 4.97, 37.95], [6.56, 2.95, 37.67], [3.82, 7.73, 37.18], [0.62, 1.79, 37.19], [4.56, 5.39, 36.98], [-0.03, 7.2, 37.12], [2.75, 4.24, 36.63], [3.81, 2.24, 36.37], [1.91, 6.57, 36.18], [6.44, 3.33, 35.53], [4.61, 7.58, 35.24], [5.56, 5.39, 34.95], [0.79, 2.48, 34.64], [3.83, 4.29, 34.47], [0.17, 0.47, 34.51], [4.51, 2.01, 34.32], [1.86, 6.9, 33.98], [0.25, 5.36, 33.64], [2.56, 1.47, 33.67], [5.75, 5.79, 31.54], [7.4, 2.74, 32.76], [7.57, 1.09, 31.4], [1.91, 5.96, 31.43], [0.02, 4.72, 31.7]], "largest_force_eV_per_A": 0.079}, "notes_on_the_results": {"warnings": ["Bi₂O₃'s bare levels, and so the dipole, are those of its partly filled plane, and may be far from a real surface's. So may the line-up, where the crystals hardly bond.", "The joined cell has rearranged, moving an atom of O in Bi₂O₃ by 1.7 Å, and another search could end elsewhere.", "The crystals have begun to react or mix, and the values include that. These atoms have lost at least half of their shortest bonds to their own crystal, and are bonded to the other: 1 O of Bi₂O₃ (from Bi to Si) and 1 Bi of Bi₂O₃ (from O to Si).", "The comparison with measurements had no search of the whole zone, and took every spin–orbit shift from r²SCAN, so it doesn't test how the edges of Bi₂O₃ are found here."]}, "run_times": ["structure search with the learned potential PET-MAD and D3 (146 atoms): 256 s on 16 vCPUs (AMD EPYC).", "r²SCAN+rVV10 potentials and edges of a bulk crystal in our DFT code, 2 runs (2 to 20 atoms): 5 to 8 s each on 16 vCPUs (AMD EPYC, Intel Xeon).", "HSE06 band edges of a bulk crystal in our DFT code (2 atoms): 6 s on 16 vCPUs (Intel Xeon).", "HSE06 band edges of a bulk crystal in our DFT code (20 atoms): 19 s on 60 vCPUs (Intel Xeon).", "r²SCAN+rVV10 relaxation of a slab in our DFT code, 3 runs (70 to 146 atoms): 70 to 686 s each on 16 vCPUs (AMD EPYC).", "r²SCAN+rVV10 single point of a slab in our DFT code, 3 runs (70 to 146 atoms): 53 to 215 s each on 16 vCPUs (AMD EPYC).", "HSE06 band edges of Si, at listed points and over the zone, in our DFT code (2 atoms): 7 s on 16 vCPUs (AMD EPYC).", "HSE06 band edges of Bi₂O₃, at listed points and over the zone, in our DFT code (20 atoms): 18 s on 16 vCPUs (AMD EPYC).", "HSE06 band edges of Bi₂O₃ over the zone, without and with spin–orbit coupling, each started from r²SCAN, in our DFT code (20 atoms): 169 s on 16 vCPUs (Intel Xeon)."]}